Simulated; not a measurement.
{"series": "Reactions of Pt(CH3)2(CO)2 in the gas: exchange at Pt–CH3", "what_changes": "the other molecule", "about": "These values are gathered from the members' own records, and the series may have further members that aren't given here. A pair of members is compared in the methods that have both. The methods disagree on it if two put it in opposite orders, each by more than any stated margin, and it's otherwise too close to tell if one is within that margin. Signs are counted likewise. A percentage is null where the mean size is within the margin. Agreement between methods doesn't show that they're right.", "quantities": [{"quantity": "the reaction's enthalpy at 298 K, in kJ/mol", "methods_and_checks": ["Single points in def2-TZVPD in PySCF, on ωB97X-D3(BJ) structures (or in a few cases ωB97X-V's) that the learned potential OrbMol-v2 proposed, with harmonic thermal terms. Each is one reaction of free molecules in the gas, which was listed by rule, and the pair may react faster in another way. Against measurements on small molecules, ωB97M-V missed three of our five marks. Its reaction enthalpies are off by 7 kJ/mol on average (8%) in 27 cases with no transition metal, which passed, and by 20 (24%) in 14 with one, which missed. Its 16 rates of abstraction are off threefold on average, which passed. Its 12 other rates are off twentyfold, and their changes between like cases by 106%, which missed. The worst are its only two of transition metals: Ti(NMe2)4 with NH3 is ten million times too slow, for no known reason, and Fe(CO)4 with H2, which changes spin, 20,000 times too fast. Its 20 activation energies are off by 7 kJ/mol (42%), which missed. In that order CCSD(T), which lacks that Ti case, is off by 6%, 16%, elevenfold, eightfold and 21%. Four more cases have no calculated rate. Nearly all the rates are of silanes and germanes, and none is of Mo, W, Ru, Rh or Ir, nor of an exchange between centres, a silylation, an addition to an oxo or a transfer of O."], "members": [{"member": "Pt(CH3)2(CO)2 + AlCl3 → Pt(CH3)Cl(CO)2 + Al(CH3)Cl2", "note": "Its own record has doubts.", "ωB97M-V": 36.5, "PW6B95-D3(BJ)": 34.7, "PBE0-D3(BJ)": 35.4, "r²SCAN-D4": 37.4}, {"member": "Pt(CH3)2(CO)2 + AlH3 → PtH(CH3)(CO)2 + AlH2(CH3)", "note": "Its own record has doubts.", "ωB97M-V": -47.9, "PW6B95-D3(BJ)": -45.8, "PBE0-D3(BJ)": -46.7, "r²SCAN-D4": -46.4}, {"member": "Pt(CH3)2(CO)2 + BH3 → PtH(CH3)(CO)2 + BH2CH3", "note": "Its own record has doubts.", "ωB97M-V": -59.6, "PW6B95-D3(BJ)": -58.6, "PBE0-D3(BJ)": -60.9, "r²SCAN-D4": -59.0}, {"member": "Pt(CH3)2(CO)2 + CH3CH2OH → Pt(CH3CH2O)(CH3)(CO)2 + CH4", "ωB97M-V": -12.8, "PW6B95-D3(BJ)": -20.1, "PBE0-D3(BJ)": -13.0, "r²SCAN-D4": -28.7}, {"member": "Pt(CH3)2(CO)2 + CH3OH → Pt(CH3O)(CH3)(CO)2 + CH4", "ωB97M-V": -12.0, "PW6B95-D3(BJ)": -19.5, "PBE0-D3(BJ)": -12.3, "r²SCAN-D4": -28.3}, {"member": "Pt(CH3)2(CO)2 + GeH4 → PtH(CH3)(CO)2 + GeH3CH3", "ωB97M-V": -30.3, "PW6B95-D3(BJ)": -28.2, "PBE0-D3(BJ)": -29.3, "r²SCAN-D4": -26.2}, {"member": "Pt(CH3)2(CO)2 + HBr → Pt(CH3)Br(CO)2 + CH4", "ωB97M-V": -119.8, "PW6B95-D3(BJ)": -126.0, "PBE0-D3(BJ)": -121.1, "r²SCAN-D4": -122.4}, {"member": "Pt(CH3)2(CO)2 + HCOOH → Pt(HCOO)(CH3)(CO)2 + CH4", "ωB97M-V": -62.0, "PW6B95-D3(BJ)": -66.5, "PBE0-D3(BJ)": -60.4, "r²SCAN-D4": -74.3}, {"member": "Pt(CH3)2(CO)2 + HCl → Pt(CH3)Cl(CO)2 + CH4", "ωB97M-V": -100.7, "PW6B95-D3(BJ)": -106.5, "PBE0-D3(BJ)": -101.1, "r²SCAN-D4": -105.7}, {"member": "Pt(CH3)2(CO)2 + HI → Pt(CH3)I(CO)2 + CH4", "ωB97M-V": -131.5, "PW6B95-D3(BJ)": -139.2, "PBE0-D3(BJ)": -135.0, "r²SCAN-D4": -132.7}, {"member": "Pt(CH3)2(CO)2 + N2H4 → Pt(NH2NH)(CH3)(CO)2 + CH4", "ωB97M-V": -21.1, "PW6B95-D3(BJ)": -26.5, "PBE0-D3(BJ)": -24.4, "r²SCAN-D4": -36.0}, {"member": "Pt(CH3)2(CO)2 + Si2H6 → Pt(SiH3)(CH3)(CO)2 + SiH3CH3", "note": "Its own record has doubts.", "ωB97M-V": -93.1, "PW6B95-D3(BJ)": -85.0, "PBE0-D3(BJ)": -80.1, "r²SCAN-D4": -77.4}, {"member": "Pt(CH3)2(CO)2 + Si2H6 → PtH(CH3)(CO)2 + CH3SiH2SiH3", "ωB97M-V": -42.7, "PW6B95-D3(BJ)": -39.9, "PBE0-D3(BJ)": -41.9, "r²SCAN-D4": -39.3}, {"member": "Pt(CH3)2(CO)2 + SiCl(CH3)3 → Pt(CH3)Cl(CO)2 + Si(CH3)4", "ωB97M-V": 13.3, "PW6B95-D3(BJ)": 11.4, "PBE0-D3(BJ)": 12.3, "r²SCAN-D4": 11.8}, {"member": "Pt(CH3)2(CO)2 + SiH2Cl2 → Pt(CH3)Cl(CO)2 + SiH2ClCH3", "note": "Its own record has doubts.", "ωB97M-V": -13.6, "PW6B95-D3(BJ)": -15.4, "PBE0-D3(BJ)": -14.9, "r²SCAN-D4": -15.1}, {"member": "Pt(CH3)2(CO)2 + SiH3N(CH3)2 → Pt(N(CH3)2)(CH3)(CO)2 + SiH3CH3", "note": "Its own record has doubts.", "ωB97M-V": 58.9, "PW6B95-D3(BJ)": 51.0, "PBE0-D3(BJ)": 49.7, "r²SCAN-D4": 41.2}, {"member": "Pt(CH3)2(CO)2 + SiH4 → Pt(SiH3)(CH3)(CO)2 + CH4", "ωB97M-V": -91.4, "PW6B95-D3(BJ)": -92.8, "PBE0-D3(BJ)": -92.2, "r²SCAN-D4": -85.7}, {"member": "Pt(CH3)2(CO)2 + Zn(C2H5)2 → Pt(C2H5)(CH3)(CO)2 + Zn(C2H5)(CH3)", "ωB97M-V": -11.4, "PW6B95-D3(BJ)": -10.8, "PBE0-D3(BJ)": -10.8, "r²SCAN-D4": -11.4}], "agreement": {"margin": 4.0, "all methods": {"on_each_member's_sign": {"agree": 18, "disagree": 0}, "on_each_pair's_order": {"agree": 139, "disagree": 1, "too_close_to_tell": 13}}, "PW6B95-D3(BJ) against ωB97M-V": {"on_each_member's_sign": {"agree": 18, "disagree": 0}, "on_each_pair's_order": {"agree": 144, "disagree": 0, "too_close_to_tell": 9}, "mean_difference": -2.36, "mean_absolute_difference_as_percent_of_the_mean_size": 7.9, "mean_absolute_difference_in_changes_between_members_as_percent_of_their_mean_size": 8.5}, "PBE0-D3(BJ) against ωB97M-V": {"on_each_member's_sign": {"agree": 18, "disagree": 0}, "on_each_pair's_order": {"agree": 145, "disagree": 0, "too_close_to_tell": 8}, "mean_difference": -0.306, "mean_absolute_difference_as_percent_of_the_mean_size": 4.4, "mean_absolute_difference_in_changes_between_members_as_percent_of_their_mean_size": 6.2}, "r²SCAN-D4 against ωB97M-V": {"on_each_member's_sign": {"agree": 18, "disagree": 0}, "on_each_pair's_order": {"agree": 139, "disagree": 1, "too_close_to_tell": 13}, "mean_difference": -3.17, "mean_absolute_difference_as_percent_of_the_mean_size": 12.6, "mean_absolute_difference_in_changes_between_members_as_percent_of_their_mean_size": 16.5}}}, {"quantity": "the enthalpy of the fastest path's highest saddle over the free reactants at 298 K, in kJ/mol", "methods_and_checks": ["Single points in def2-TZVPD in PySCF, on ωB97X-D3(BJ) structures (or in a few cases ωB97X-V's) that the learned potential OrbMol-v2 proposed, with harmonic thermal terms. Each is one reaction of free molecules in the gas, which was listed by rule, and the pair may react faster in another way. Against measurements on small molecules, ωB97M-V missed three of our five marks. Its reaction enthalpies are off by 7 kJ/mol on average (8%) in 27 cases with no transition metal, which passed, and by 20 (24%) in 14 with one, which missed. Its 16 rates of abstraction are off threefold on average, which passed. Its 12 other rates are off twentyfold, and their changes between like cases by 106%, which missed. The worst are its only two of transition metals: Ti(NMe2)4 with NH3 is ten million times too slow, for no known reason, and Fe(CO)4 with H2, which changes spin, 20,000 times too fast. Its 20 activation energies are off by 7 kJ/mol (42%), which missed. In that order CCSD(T), which lacks that Ti case, is off by 6%, 16%, elevenfold, eightfold and 21%. Four more cases have no calculated rate. Nearly all the rates are of silanes and germanes, and none is of Mo, W, Ru, Rh or Ir, nor of an exchange between centres, a silylation, an addition to an oxo or a transfer of O."], "members": [{"member": "Pt(CH3)2(CO)2 + AlCl3 → Pt(CH3)Cl(CO)2 + Al(CH3)Cl2", "note": "Its own record has doubts.", "ωB97M-V": 0.7, "PW6B95-D3(BJ)": -0.1, "PBE0-D3(BJ)": 0.7, "r²SCAN-D4": 4.9}, {"member": "Pt(CH3)2(CO)2 + AlH3 → PtH(CH3)(CO)2 + AlH2(CH3)", "note": "Its own record has doubts.", "ωB97M-V": -33.9, "PW6B95-D3(BJ)": -35.9, "PBE0-D3(BJ)": -39.0, "r²SCAN-D4": -37.2}, {"member": "Pt(CH3)2(CO)2 + BH3 → PtH(CH3)(CO)2 + BH2CH3", "note": "Its own record has doubts.", "ωB97M-V": 2.9, "PW6B95-D3(BJ)": -1.0, "PBE0-D3(BJ)": -6.9, "r²SCAN-D4": -5.4}, {"member": "Pt(CH3)2(CO)2 + CH3CH2OH → Pt(CH3CH2O)(CH3)(CO)2 + CH4", "ωB97M-V": 162.3, "PW6B95-D3(BJ)": 160.5, "PBE0-D3(BJ)": 151.4, "r²SCAN-D4": 132.1}, {"member": "Pt(CH3)2(CO)2 + CH3OH → Pt(CH3O)(CH3)(CO)2 + CH4", "ωB97M-V": 164.8, "PW6B95-D3(BJ)": 163.4, "PBE0-D3(BJ)": 153.8, "r²SCAN-D4": 134.1}, {"member": "Pt(CH3)2(CO)2 + HBr → Pt(CH3)Br(CO)2 + CH4", "ωB97M-V": 69.0, "PW6B95-D3(BJ)": 65.1, "PBE0-D3(BJ)": 54.4, "r²SCAN-D4": 50.2}, {"member": "Pt(CH3)2(CO)2 + HCOOH → Pt(HCOO)(CH3)(CO)2 + CH4", "ωB97M-V": 107.5, "PW6B95-D3(BJ)": 108.9, "PBE0-D3(BJ)": 101.6, "r²SCAN-D4": 90.6}, {"member": "Pt(CH3)2(CO)2 + HCl → Pt(CH3)Cl(CO)2 + CH4", "ωB97M-V": 85.4, "PW6B95-D3(BJ)": 83.1, "PBE0-D3(BJ)": 73.8, "r²SCAN-D4": 67.3}, {"member": "Pt(CH3)2(CO)2 + HI → Pt(CH3)I(CO)2 + CH4", "ωB97M-V": 64.4, "PW6B95-D3(BJ)": 57.3, "PBE0-D3(BJ)": 45.2, "r²SCAN-D4": 43.6}, {"member": "Pt(CH3)2(CO)2 + N2H4 → Pt(NH2NH)(CH3)(CO)2 + CH4", "ωB97M-V": 176.7, "PW6B95-D3(BJ)": 175.4, "PBE0-D3(BJ)": 161.4, "r²SCAN-D4": 147.7}, {"member": "Pt(CH3)2(CO)2 + Si2H6 → Pt(SiH3)(CH3)(CO)2 + SiH3CH3", "note": "Its own record has doubts.", "ωB97M-V": 82.5, "PW6B95-D3(BJ)": 88.8, "PBE0-D3(BJ)": 87.6, "r²SCAN-D4": 91.1}, {"member": "Pt(CH3)2(CO)2 + SiCl(CH3)3 → Pt(CH3)Cl(CO)2 + Si(CH3)4", "ωB97M-V": 199.3, "PW6B95-D3(BJ)": 197.4, "PBE0-D3(BJ)": 196.4, "r²SCAN-D4": 200.9}, {"member": "Pt(CH3)2(CO)2 + SiH2Cl2 → Pt(CH3)Cl(CO)2 + SiH2ClCH3", "note": "Its own record has doubts.", "ωB97M-V": 160.7, "PW6B95-D3(BJ)": 155.7, "PBE0-D3(BJ)": 159.5, "r²SCAN-D4": 167.6}, {"member": "Pt(CH3)2(CO)2 + SiH3N(CH3)2 → Pt(N(CH3)2)(CH3)(CO)2 + SiH3CH3", "note": "Its own record has doubts.", "ωB97M-V": 180.8, "PBE0-D3(BJ)": 175.2, "r²SCAN-D4": 172.4}, {"member": "Pt(CH3)2(CO)2 + SiH4 → Pt(SiH3)(CH3)(CO)2 + CH4", "ωB97M-V": 92.4, "PW6B95-D3(BJ)": 101.5, "PBE0-D3(BJ)": 85.1, "r²SCAN-D4": 85.8}], "agreement": {"margin": 4.0, "all methods": {"on_each_member's_sign": {"agree": 13, "disagree": 0, "too_close_to_tell": 2}, "on_each_pair's_order": {"agree": 97, "disagree": 4, "too_close_to_tell": 4}}, "PBE0-D3(BJ) against ωB97M-V": {"on_each_member's_sign": {"agree": 13, "disagree": 0, "too_close_to_tell": 2}, "on_each_pair's_order": {"agree": 98, "disagree": 1, "too_close_to_tell": 6}, "mean_difference": -7.69, "mean_absolute_difference_as_percent_of_the_mean_size": 7.9, "mean_absolute_difference_in_changes_between_members_as_percent_of_their_mean_size": 8.9}, "r²SCAN-D4 against ωB97M-V": {"on_each_member's_sign": {"agree": 13, "disagree": 0, "too_close_to_tell": 2}, "on_each_pair's_order": {"agree": 97, "disagree": 3, "too_close_to_tell": 5}, "mean_difference": -11.3, "mean_absolute_difference_as_percent_of_the_mean_size": 13.4, "mean_absolute_difference_in_changes_between_members_as_percent_of_their_mean_size": 18.7}, "PW6B95-D3(BJ) against ωB97M-V": {"on_each_member's_sign": {"agree": 12, "disagree": 0, "too_close_to_tell": 2}, "on_each_pair's_order": {"agree": 87, "disagree": 0, "too_close_to_tell": 4}, "mean_difference": -1.04, "mean_absolute_difference_as_percent_of_the_mean_size": 3.4, "mean_absolute_difference_in_changes_between_members_as_percent_of_their_mean_size": 5.4}}}]}